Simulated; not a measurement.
{"series": "Thermal ALD from [Cu(Me-amd)]2 and AlH(CH3)2", "what_changes": "the film or its face", "about": "These values are gathered from the members' own records, and the series may have further members that aren't given here. A pair of members is compared in the methods that have both. The methods disagree on it if two put it in opposite orders, each by more than any stated margin, and it's otherwise too close to tell if one is within that margin. Signs are counted likewise. A percentage is null where the mean size is within the margin. Agreement between methods doesn't show that they're right.", "quantities": [{"quantity": "the lowest temperature at which the film grows, limited or not, in K", "methods_and_checks": ["Our own mean-field simulations of thermal ALD on one face of the film, every 25 °C from 50 to 650 °C, with rate constants from plane-wave DFT: rev-vdW-DF2's structures and vibrations, and each functional's single points. Doses are 10 Pa of the precursor for 2 s and 100 Pa of each co-reactant for 10 s. optB88-vdW is close kin to rev-vdW-DF2, and RPBE has no dispersion, which can give a molecule a false barrier to landing. The model has only the film's own surface and buries free carbon only where a quantity says so, so it can miss the decomposition that ends a real window. It assumes that by-products never return, so that an uphill cycle can run, that a dose of Si or B limits itself, and that just one layer of a compound film can react in a cycle, and mixes freely. It also assumes that H and a co-reactant's own species don't crowd the precursor's, though in DFT's layers they do. Many windows rest on that, so a note gives rev-vdW-DF2's value with shared crowding where it differs. Each cycle has its own list of steps, whose choice can change a carbon-bearing precursor's growth hundreds of times, and decide whether there is any. A full layer can jam, since a step's products need their whole size in it, which can give a false lack of growth. Growth can be very sensitive to those sizes: making one residue 7% smaller cut one cycle's a hundredfold, and giving fragments that differ only in H their own sizes, in place of one, moved some onsets by over 200 K, in several functionals alike. Growth counts as the film's where it's near its composition, the precursor doesn't go on depositing with its residues, and no one foreign solid stays favoured, with over one atom a nm² of its foreign elements on the face, through all the doses (in unlimited growth, the precursor's) of the last cycle, or of most of the last ones where they swing. One usually is after some dose, so a real film may be impure. Growth doesn't count as self-limited where a longer dose of the precursor, or of a co-reactant with Al or Zn, was found to raise the deposit steeply, to several layers. All four functionals put every checked deposition from a halide, a carbonyl or RuO4 too far uphill, by about half of its enthalpy's mean size, so a lack of growth, or etching, may be false even where they agree. This model missed our pass mark against published processes (70% of each outcome right, and temperatures within 50 K, better than guessing their median and 75% in order). So did an earlier version, whose cases guided its changes. It ran at its own doses, on flat faces, and is fitted to no case, but wasn't built blind to any. Growth counted, self-limited or not, at any temperature that the paper tried, unless one foreign solid stayed favoured. The figures are rev-vdW-DF2's. Its new cases are too few for a pass. Of 6 processes that grew the metal, it grew it in 3, but all of those are just old cases with one more dose. In 6 that grew an oxide or a nitride, it grew no metal, but nothing else either. For 7 precursors, its temperatures of decomposition were a mean 219 K from the published ones (42% of the absolute temperature; +162 K with its sign), or 120 K (23%; +40 K) if their carbon can become graphite, against 85 K for guessing their median. Many of the published ones are only upper bounds, and one is disputed. On the old cases, which are no test of the changes, it grew the metal in 19 of the 24 that did (RPBE in 4, and rev-vdW-DF2 in 2 if every adsorbate crowds every other), and wrongly in 3 of the 11 that didn't. It was off by 78 K (16%; +58 K) in 18 lowest reported temperatures of growth, against 47 K for guessing, and by 267 K (50%; +255 K) in 8 of decomposition, or 126 K (24%; +37 K) with graphite, against 86 K. Temperatures outside 50 to 650 °C count as those ends, and without graphite 9 of the 15 precursors didn't decompose below 650 °C. Most of the processes that grew the metal burn the ligands of Ru, Rh or Ir, and none confirms the model's growth from a chloride, or of a silicide or an aluminide. The model also missed our pass mark on published processes for Co, Cu, Ni, Pt, W and four nitrides, with no silicide or aluminide among them. They were listed beforehand, but the model was then changed after runs on closely related cycles, and a few weren't calculated. In rev-vdW-DF2 it grew the metal in 13 of 15 that did (7 if every adsorbate crowds every other, and 4 in RPBE), though two of those were only a Cu precursor's own decomposition. The count stayed at 13 until more of nitrogen's steps were added, which made it 14, but that came after these results had been seen, so the gain is no test. It grew the metal in just 2 of 12 more that had been set aside as poorer tests. It grew a conducting nitride in 2 of 10 that did, and only from 450 °C. Of 28 that gave an oxide, another nitride or nothing, it wrongly grew the conductor in 11 (4 with that crowding), and nothing in 14. With O₂ or O₃ as the only co-reactant, all 12 processes of Co, Cu, Ni and W really gave oxides, but it gave the metal in 7. It was off by a mean 122 K (23% of the absolute temperature; +89 K with its sign) in 11 lowest reported temperatures of growth, most of all on the nitrides, against 79 K for guessing their median. In 11 temperatures of decomposition, many only bounds and none on Cu or Ni, it was off by 264 K (51%; +264 K), or 135 K (26%; +84 K) with graphite, against 66 K. Those figures count as 650 °C the 2 that didn't grow below that, and the 7 that didn't decompose (1 with graphite)."], "members": [{"member": "η₂-CuAl(001)", "note": "None up to 923 K in r²SCAN+rVV10 and RPBE. Perhaps lower in rev-vdW-DF2. With shared crowding, 373 K. The cycles already deposit from 398 K in r²SCAN+rVV10 (solid AlN), and only the favouring of that solid keeps this from counting. How much of it would form wasn't calculated. Any metal from the precursor by itself grows at this compound face's rates, though it would soon cover the face, so such growth may be false. As the precursor lands, a ligand already lets go of much of its hold on the metal, so its binding includes that, and its first barriers aren't those of the whole molecule. Whether a search finds such a form is partly chance, and can make similar precursors' binding differ by over 2 eV. The precursor's carbon has no sink in the model's main runs, so any that stays shuts the face, and limits the growth by assumption. A lack of deposition by the precursor alone, or a window's upper end, is therefore no sign that it's stable. In the other limit, if its carbon can also become graphite with no barrier, which may be too easy, the precursor alone first goes on depositing at 225 °C in rev-vdW-DF2. Only bare C atoms and chains become graphite, so any other fragments can jam the face, and delay that by over 100 K. In rev-vdW-DF2 at 100 and 300 to 400 °C a dose converts or removes nearly all of the main solid in the one layer within reach, so with a deeper reach it might go on.", "rev-vdW-DF2": 323.0, "optB88-vdW": 348.0}, {"member": "θ-CuAl₂(001)", "note": "None up to 923 K in rev-vdW-DF2, r²SCAN+rVV10, optB88-vdW and RPBE. The cycles already deposit from 373 K in r²SCAN+rVV10 (solid AlN), and only the favouring of that solid keeps this from counting. How much of it would form wasn't calculated. Any metal from the precursor by itself grows at this compound face's rates, though it would soon cover the face, so such growth may be false. As the precursor lands, a ligand already lets go of much of its hold on the metal, so its binding includes that, and its first barriers aren't those of the whole molecule. Whether a search finds such a form is partly chance, and can make similar precursors' binding differ by over 2 eV. The precursor's carbon has no sink in the model's main runs, so any that stays shuts the face, and limits the growth by assumption. A lack of deposition by the precursor alone, or a window's upper end, is therefore no sign that it's stable. In the other limit, if its carbon can also become graphite with no barrier, which may be too easy, the precursor alone first goes on depositing at 625 °C in rev-vdW-DF2. Only bare C atoms and chains become graphite, so any other fragments can jam the face, and delay that by over 100 K. At 100 °C in rev-vdW-DF2; 200 °C in optB88-vdW the cycles don't settle, but swing, and their mean is given. Such swings need the model's uniform layer, and may not be real. Near or below the simulated amounts of N*, DFT's layers rebuild the face or react, so their saturation is unsure, and a real face may go on reacting."}, {"member": "θ-CuAl₂(101)", "note": "None up to 923 K in r²SCAN+rVV10, optB88-vdW and RPBE. Perhaps lower in rev-vdW-DF2. With shared crowding, none. The cycles already deposit from 373 K in optB88-vdW (solid AlN) and 398 K in RPBE (solid AlN), and only the favouring of that solid keeps this from counting. How much of it would form wasn't calculated. At 50 °C rev-vdW-DF2 favours solid AlN after [Cu(Me-amd)]2, by 0.81 eV an atom. The model keeps such atoms on top, for another dose to remove, so a real film may be less pure, or that solid. Any metal from the precursor by itself grows at this compound face's rates, though it would soon cover the face, so such growth may be false. As the precursor lands, a ligand already lets go of much of its hold on the metal, so its binding includes that, and its first barriers aren't those of the whole molecule. Whether a search finds such a form is partly chance, and can make similar precursors' binding differ by over 2 eV. The precursor's carbon has no sink in the model's main runs, so any that stays shuts the face, and limits the growth by assumption. A lack of deposition by the precursor alone, or a window's upper end, is therefore no sign that it's stable. In the other limit, if its carbon can also become graphite with no barrier, which may be too easy, the precursor alone first goes on depositing at 400 °C in rev-vdW-DF2. Only bare C atoms and chains become graphite, so any other fragments can jam the face, and delay that by over 100 K. In rev-vdW-DF2 at 50 to 125 and 250 to 400 °C a dose converts or removes nearly all of the main solid in the one layer within reach, so with a deeper reach it might go on. Near or below the simulated amounts of Cu*, Me-amd*, C* and N*, DFT's layers rebuild the face or react, so their saturation is unsure, and a real face may go on reacting.", "rev-vdW-DF2": 323.0}]}, {"quantity": "the lowest temperature at which the precursor by itself goes on depositing its metal, or a carbide, nitride, oxide or phosphide of it, in K", "methods_and_checks": ["Our own mean-field simulations of thermal ALD on one face of the film, every 25 °C from 50 to 650 °C, with rate constants from plane-wave DFT: rev-vdW-DF2's structures and vibrations, and each functional's single points. Doses are 10 Pa of the precursor for 2 s and 100 Pa of each co-reactant for 10 s. optB88-vdW is close kin to rev-vdW-DF2, and RPBE has no dispersion, which can give a molecule a false barrier to landing. The model has only the film's own surface and buries free carbon only where a quantity says so, so it can miss the decomposition that ends a real window. It assumes that by-products never return, so that an uphill cycle can run, that a dose of Si or B limits itself, and that just one layer of a compound film can react in a cycle, and mixes freely. It also assumes that H and a co-reactant's own species don't crowd the precursor's, though in DFT's layers they do. Many windows rest on that, so a note gives rev-vdW-DF2's value with shared crowding where it differs. Each cycle has its own list of steps, whose choice can change a carbon-bearing precursor's growth hundreds of times, and decide whether there is any. A full layer can jam, since a step's products need their whole size in it, which can give a false lack of growth. Growth can be very sensitive to those sizes: making one residue 7% smaller cut one cycle's a hundredfold, and giving fragments that differ only in H their own sizes, in place of one, moved some onsets by over 200 K, in several functionals alike. Growth counts as the film's where it's near its composition, the precursor doesn't go on depositing with its residues, and no one foreign solid stays favoured, with over one atom a nm² of its foreign elements on the face, through all the doses (in unlimited growth, the precursor's) of the last cycle, or of most of the last ones where they swing. One usually is after some dose, so a real film may be impure. Growth doesn't count as self-limited where a longer dose of the precursor, or of a co-reactant with Al or Zn, was found to raise the deposit steeply, to several layers. All four functionals put every checked deposition from a halide, a carbonyl or RuO4 too far uphill, by about half of its enthalpy's mean size, so a lack of growth, or etching, may be false even where they agree. This model missed our pass mark against published processes (70% of each outcome right, and temperatures within 50 K, better than guessing their median and 75% in order). So did an earlier version, whose cases guided its changes. It ran at its own doses, on flat faces, and is fitted to no case, but wasn't built blind to any. Growth counted, self-limited or not, at any temperature that the paper tried, unless one foreign solid stayed favoured. The figures are rev-vdW-DF2's. Its new cases are too few for a pass. Of 6 processes that grew the metal, it grew it in 3, but all of those are just old cases with one more dose. In 6 that grew an oxide or a nitride, it grew no metal, but nothing else either. For 7 precursors, its temperatures of decomposition were a mean 219 K from the published ones (42% of the absolute temperature; +162 K with its sign), or 120 K (23%; +40 K) if their carbon can become graphite, against 85 K for guessing their median. Many of the published ones are only upper bounds, and one is disputed. On the old cases, which are no test of the changes, it grew the metal in 19 of the 24 that did (RPBE in 4, and rev-vdW-DF2 in 2 if every adsorbate crowds every other), and wrongly in 3 of the 11 that didn't. It was off by 78 K (16%; +58 K) in 18 lowest reported temperatures of growth, against 47 K for guessing, and by 267 K (50%; +255 K) in 8 of decomposition, or 126 K (24%; +37 K) with graphite, against 86 K. Temperatures outside 50 to 650 °C count as those ends, and without graphite 9 of the 15 precursors didn't decompose below 650 °C. Most of the processes that grew the metal burn the ligands of Ru, Rh or Ir, and none confirms the model's growth from a chloride, or of a silicide or an aluminide. The model also missed our pass mark on published processes for Co, Cu, Ni, Pt, W and four nitrides, with no silicide or aluminide among them. They were listed beforehand, but the model was then changed after runs on closely related cycles, and a few weren't calculated. In rev-vdW-DF2 it grew the metal in 13 of 15 that did (7 if every adsorbate crowds every other, and 4 in RPBE), though two of those were only a Cu precursor's own decomposition. The count stayed at 13 until more of nitrogen's steps were added, which made it 14, but that came after these results had been seen, so the gain is no test. It grew the metal in just 2 of 12 more that had been set aside as poorer tests. It grew a conducting nitride in 2 of 10 that did, and only from 450 °C. Of 28 that gave an oxide, another nitride or nothing, it wrongly grew the conductor in 11 (4 with that crowding), and nothing in 14. With O₂ or O₃ as the only co-reactant, all 12 processes of Co, Cu, Ni and W really gave oxides, but it gave the metal in 7. It was off by a mean 122 K (23% of the absolute temperature; +89 K with its sign) in 11 lowest reported temperatures of growth, most of all on the nitrides, against 79 K for guessing their median. In 11 temperatures of decomposition, many only bounds and none on Cu or Ni, it was off by 264 K (51%; +264 K), or 135 K (26%; +84 K) with graphite, against 66 K. Those figures count as 650 °C the 2 that didn't grow below that, and the 7 that didn't decompose (1 with graphite)."], "members": [{"member": "η₂-CuAl(001)", "note": "Any metal from the precursor by itself grows at this compound face's rates, though it would soon cover the face, so such growth may be false. As the precursor lands, a ligand already lets go of much of its hold on the metal, so its binding includes that, and its first barriers aren't those of the whole molecule. Whether a search finds such a form is partly chance, and can make similar precursors' binding differ by over 2 eV. The precursor's carbon has no sink in the model's main runs, so any that stays shuts the face, and limits the growth by assumption. A lack of deposition by the precursor alone, or a window's upper end, is therefore no sign that it's stable. In the other limit, if its carbon can also become graphite with no barrier, which may be too easy, the precursor alone first goes on depositing at 225 °C in rev-vdW-DF2. Only bare C atoms and chains become graphite, so any other fragments can jam the face, and delay that by over 100 K.", "rev-vdW-DF2": 498.0, "r²SCAN+rVV10": 548.0, "optB88-vdW": 498.0, "RPBE": 523.0}, {"member": "θ-CuAl₂(001)", "note": "No temperature can be given in RPBE. With shared crowding, none. Any metal from the precursor by itself grows at this compound face's rates, though it would soon cover the face, so such growth may be false. As the precursor lands, a ligand already lets go of much of its hold on the metal, so its binding includes that, and its first barriers aren't those of the whole molecule. Whether a search finds such a form is partly chance, and can make similar precursors' binding differ by over 2 eV. The precursor's carbon has no sink in the model's main runs, so any that stays shuts the face, and limits the growth by assumption. A lack of deposition by the precursor alone, or a window's upper end, is therefore no sign that it's stable. In the other limit, if its carbon can also become graphite with no barrier, which may be too easy, the precursor alone first goes on depositing at 625 °C in rev-vdW-DF2. Only bare C atoms and chains become graphite, so any other fragments can jam the face, and delay that by over 100 K. Near or below the simulated amounts of N*, DFT's layers rebuild the face or react, so their saturation is unsure, and a real face may go on reacting.", "rev-vdW-DF2": 848.0, "r²SCAN+rVV10": 923.0, "optB88-vdW": 873.0}, {"member": "θ-CuAl₂(101)", "note": "With shared crowding, 523 K. Any metal from the precursor by itself grows at this compound face's rates, though it would soon cover the face, so such growth may be false. As the precursor lands, a ligand already lets go of much of its hold on the metal, so its binding includes that, and its first barriers aren't those of the whole molecule. Whether a search finds such a form is partly chance, and can make similar precursors' binding differ by over 2 eV. The precursor's carbon has no sink in the model's main runs, so any that stays shuts the face, and limits the growth by assumption. A lack of deposition by the precursor alone, or a window's upper end, is therefore no sign that it's stable. In the other limit, if its carbon can also become graphite with no barrier, which may be too easy, the precursor alone first goes on depositing at 400 °C in rev-vdW-DF2. Only bare C atoms and chains become graphite, so any other fragments can jam the face, and delay that by over 100 K. Near or below the simulated amounts of Cu*, Me-amd*, C* and N*, DFT's layers rebuild the face or react, so their saturation is unsure, and a real face may go on reacting.", "rev-vdW-DF2": 673.0, "r²SCAN+rVV10": 723.0, "optB88-vdW": 423.0, "RPBE": 523.0}], "agreement": {"margin": 25.0, "all methods but RPBE": {"on_each_member's_sign": {"agree": 3, "disagree": 0}, "on_each_pair's_order": {"agree": 2, "disagree": 1}}, "all methods": {"on_each_member's_sign": {"agree": 3, "disagree": 0}, "on_each_pair's_order": {"agree": 2, "disagree": 1}}, "r²SCAN+rVV10 against rev-vdW-DF2": {"on_each_member's_sign": {"agree": 3, "disagree": 0}, "on_each_pair's_order": {"agree": 3, "disagree": 0}, "mean_difference": 58.3, "mean_absolute_difference_as_percent_of_the_mean_size": 8.7, "mean_absolute_difference_in_changes_between_members_as_percent_of_their_mean_size": 7.1}, "optB88-vdW against rev-vdW-DF2": {"on_each_member's_sign": {"agree": 3, "disagree": 0}, "on_each_pair's_order": {"agree": 2, "disagree": 1}, "mean_difference": -75.0, "mean_absolute_difference_as_percent_of_the_mean_size": 13.6, "mean_absolute_difference_in_changes_between_members_as_percent_of_their_mean_size": 78.6}, "RPBE against rev-vdW-DF2": {"on_each_member's_sign": {"agree": 2, "disagree": 0}, "on_each_pair's_order": {"agree": 0, "disagree": 0, "too_close_to_tell": 1}, "mean_difference": -62.5, "mean_absolute_difference_as_percent_of_the_mean_size": 14.9, "mean_absolute_difference_in_changes_between_members_as_percent_of_their_mean_size": 100.0}}}, {"quantity": "the lowest temperature at which one dose of the precursor by itself leaves a C atom a nm² in broken ligands, in K", "methods_and_checks": ["Our own mean-field simulations of thermal ALD on one face of the film, every 25 °C from 50 to 650 °C, with rate constants from plane-wave DFT: rev-vdW-DF2's structures and vibrations, and each functional's single points. Doses are 10 Pa of the precursor for 2 s and 100 Pa of each co-reactant for 10 s. optB88-vdW is close kin to rev-vdW-DF2, and RPBE has no dispersion, which can give a molecule a false barrier to landing. The model has only the film's own surface and buries free carbon only where a quantity says so, so it can miss the decomposition that ends a real window. It assumes that by-products never return, so that an uphill cycle can run, that a dose of Si or B limits itself, and that just one layer of a compound film can react in a cycle, and mixes freely. It also assumes that H and a co-reactant's own species don't crowd the precursor's, though in DFT's layers they do. Many windows rest on that, so a note gives rev-vdW-DF2's value with shared crowding where it differs. Each cycle has its own list of steps, whose choice can change a carbon-bearing precursor's growth hundreds of times, and decide whether there is any. A full layer can jam, since a step's products need their whole size in it, which can give a false lack of growth. Growth can be very sensitive to those sizes: making one residue 7% smaller cut one cycle's a hundredfold, and giving fragments that differ only in H their own sizes, in place of one, moved some onsets by over 200 K, in several functionals alike. Growth counts as the film's where it's near its composition, the precursor doesn't go on depositing with its residues, and no one foreign solid stays favoured, with over one atom a nm² of its foreign elements on the face, through all the doses (in unlimited growth, the precursor's) of the last cycle, or of most of the last ones where they swing. One usually is after some dose, so a real film may be impure. Growth doesn't count as self-limited where a longer dose of the precursor, or of a co-reactant with Al or Zn, was found to raise the deposit steeply, to several layers. All four functionals put every checked deposition from a halide, a carbonyl or RuO4 too far uphill, by about half of its enthalpy's mean size, so a lack of growth, or etching, may be false even where they agree. This model missed our pass mark against published processes (70% of each outcome right, and temperatures within 50 K, better than guessing their median and 75% in order). So did an earlier version, whose cases guided its changes. It ran at its own doses, on flat faces, and is fitted to no case, but wasn't built blind to any. Growth counted, self-limited or not, at any temperature that the paper tried, unless one foreign solid stayed favoured. The figures are rev-vdW-DF2's. Its new cases are too few for a pass. Of 6 processes that grew the metal, it grew it in 3, but all of those are just old cases with one more dose. In 6 that grew an oxide or a nitride, it grew no metal, but nothing else either. For 7 precursors, its temperatures of decomposition were a mean 219 K from the published ones (42% of the absolute temperature; +162 K with its sign), or 120 K (23%; +40 K) if their carbon can become graphite, against 85 K for guessing their median. Many of the published ones are only upper bounds, and one is disputed. On the old cases, which are no test of the changes, it grew the metal in 19 of the 24 that did (RPBE in 4, and rev-vdW-DF2 in 2 if every adsorbate crowds every other), and wrongly in 3 of the 11 that didn't. It was off by 78 K (16%; +58 K) in 18 lowest reported temperatures of growth, against 47 K for guessing, and by 267 K (50%; +255 K) in 8 of decomposition, or 126 K (24%; +37 K) with graphite, against 86 K. Temperatures outside 50 to 650 °C count as those ends, and without graphite 9 of the 15 precursors didn't decompose below 650 °C. Most of the processes that grew the metal burn the ligands of Ru, Rh or Ir, and none confirms the model's growth from a chloride, or of a silicide or an aluminide. The model also missed our pass mark on published processes for Co, Cu, Ni, Pt, W and four nitrides, with no silicide or aluminide among them. They were listed beforehand, but the model was then changed after runs on closely related cycles, and a few weren't calculated. In rev-vdW-DF2 it grew the metal in 13 of 15 that did (7 if every adsorbate crowds every other, and 4 in RPBE), though two of those were only a Cu precursor's own decomposition. The count stayed at 13 until more of nitrogen's steps were added, which made it 14, but that came after these results had been seen, so the gain is no test. It grew the metal in just 2 of 12 more that had been set aside as poorer tests. It grew a conducting nitride in 2 of 10 that did, and only from 450 °C. Of 28 that gave an oxide, another nitride or nothing, it wrongly grew the conductor in 11 (4 with that crowding), and nothing in 14. With O₂ or O₃ as the only co-reactant, all 12 processes of Co, Cu, Ni and W really gave oxides, but it gave the metal in 7. It was off by a mean 122 K (23% of the absolute temperature; +89 K with its sign) in 11 lowest reported temperatures of growth, most of all on the nitrides, against 79 K for guessing their median. In 11 temperatures of decomposition, many only bounds and none on Cu or Ni, it was off by 264 K (51%; +264 K), or 135 K (26%; +84 K) with graphite, against 66 K. Those figures count as 650 °C the 2 that didn't grow below that, and the 7 that didn't decompose (1 with graphite)."], "members": [{"member": "η₂-CuAl(001)", "note": "None up to 923 K in RPBE. With shared crowding, 498 K. Any metal from the precursor by itself grows at this compound face's rates, though it would soon cover the face, so such growth may be false. As the precursor lands, a ligand already lets go of much of its hold on the metal, so its binding includes that, and its first barriers aren't those of the whole molecule. Whether a search finds such a form is partly chance, and can make similar precursors' binding differ by over 2 eV. The precursor's carbon has no sink in the model's main runs, so any that stays shuts the face, and limits the growth by assumption. A lack of deposition by the precursor alone, or a window's upper end, is therefore no sign that it's stable. In the other limit, if its carbon can also become graphite with no barrier, which may be too easy, the precursor alone first goes on depositing at 225 °C in rev-vdW-DF2. Only bare C atoms and chains become graphite, so any other fragments can jam the face, and delay that by over 100 K.", "rev-vdW-DF2": 523.0, "r²SCAN+rVV10": 573.0, "optB88-vdW": 498.0}, {"member": "θ-CuAl₂(001)", "note": "Perhaps lower in rev-vdW-DF2, r²SCAN+rVV10, optB88-vdW and RPBE. Any metal from the precursor by itself grows at this compound face's rates, though it would soon cover the face, so such growth may be false. As the precursor lands, a ligand already lets go of much of its hold on the metal, so its binding includes that, and its first barriers aren't those of the whole molecule. Whether a search finds such a form is partly chance, and can make similar precursors' binding differ by over 2 eV. The precursor's carbon has no sink in the model's main runs, so any that stays shuts the face, and limits the growth by assumption. A lack of deposition by the precursor alone, or a window's upper end, is therefore no sign that it's stable. In the other limit, if its carbon can also become graphite with no barrier, which may be too easy, the precursor alone first goes on depositing at 625 °C in rev-vdW-DF2. Only bare C atoms and chains become graphite, so any other fragments can jam the face, and delay that by over 100 K. Near or below the simulated amounts of N*, DFT's layers rebuild the face or react, so their saturation is unsure, and a real face may go on reacting.", "rev-vdW-DF2": 323.0, "r²SCAN+rVV10": 323.0, "optB88-vdW": 323.0, "RPBE": 323.0}, {"member": "θ-CuAl₂(101)", "note": "Any metal from the precursor by itself grows at this compound face's rates, though it would soon cover the face, so such growth may be false. As the precursor lands, a ligand already lets go of much of its hold on the metal, so its binding includes that, and its first barriers aren't those of the whole molecule. Whether a search finds such a form is partly chance, and can make similar precursors' binding differ by over 2 eV. The precursor's carbon has no sink in the model's main runs, so any that stays shuts the face, and limits the growth by assumption. A lack of deposition by the precursor alone, or a window's upper end, is therefore no sign that it's stable. In the other limit, if its carbon can also become graphite with no barrier, which may be too easy, the precursor alone first goes on depositing at 400 °C in rev-vdW-DF2. Only bare C atoms and chains become graphite, so any other fragments can jam the face, and delay that by over 100 K. Near or below the simulated amounts of Cu*, Me-amd*, C* and N*, DFT's layers rebuild the face or react, so their saturation is unsure, and a real face may go on reacting.", "rev-vdW-DF2": 398.0, "r²SCAN+rVV10": 373.0, "optB88-vdW": 398.0, "RPBE": 448.0}], "agreement": {"margin": 25.0, "all methods but RPBE": {"on_each_member's_sign": {"agree": 3, "disagree": 0}, "on_each_pair's_order": {"agree": 3, "disagree": 0}}, "all methods": {"on_each_member's_sign": {"agree": 3, "disagree": 0}, "on_each_pair's_order": {"agree": 3, "disagree": 0}}, "r²SCAN+rVV10 against rev-vdW-DF2": {"on_each_member's_sign": {"agree": 3, "disagree": 0}, "on_each_pair's_order": {"agree": 3, "disagree": 0}, "mean_difference": 8.33, "mean_absolute_difference_as_percent_of_the_mean_size": 6.0, "mean_absolute_difference_in_changes_between_members_as_percent_of_their_mean_size": 37.5}, "optB88-vdW against rev-vdW-DF2": {"on_each_member's_sign": {"agree": 3, "disagree": 0}, "on_each_pair's_order": {"agree": 3, "disagree": 0}, "mean_difference": -8.33, "mean_absolute_difference_as_percent_of_the_mean_size": 2.0, "mean_absolute_difference_in_changes_between_members_as_percent_of_their_mean_size": 12.5}, "RPBE against rev-vdW-DF2": {"on_each_member's_sign": {"agree": 2, "disagree": 0}, "on_each_pair's_order": {"agree": 1, "disagree": 0}, "mean_difference": 25.0, "mean_absolute_difference_as_percent_of_the_mean_size": 6.9, "mean_absolute_difference_in_changes_between_members_as_percent_of_their_mean_size": 66.7}}}, {"quantity": "the lowest temperature at which the precursor by itself goes on depositing if its carbon can also become graphite with no barrier, in K", "methods_and_checks": ["Our own mean-field simulations of thermal ALD on one face of the film, every 25 °C from 50 to 650 °C, with rate constants from plane-wave DFT: rev-vdW-DF2's structures and vibrations, and each functional's single points. Doses are 10 Pa of the precursor for 2 s and 100 Pa of each co-reactant for 10 s. optB88-vdW is close kin to rev-vdW-DF2, and RPBE has no dispersion, which can give a molecule a false barrier to landing. The model has only the film's own surface and buries free carbon only where a quantity says so, so it can miss the decomposition that ends a real window. It assumes that by-products never return, so that an uphill cycle can run, that a dose of Si or B limits itself, and that just one layer of a compound film can react in a cycle, and mixes freely. It also assumes that H and a co-reactant's own species don't crowd the precursor's, though in DFT's layers they do. Many windows rest on that, so a note gives rev-vdW-DF2's value with shared crowding where it differs. Each cycle has its own list of steps, whose choice can change a carbon-bearing precursor's growth hundreds of times, and decide whether there is any. A full layer can jam, since a step's products need their whole size in it, which can give a false lack of growth. Growth can be very sensitive to those sizes: making one residue 7% smaller cut one cycle's a hundredfold, and giving fragments that differ only in H their own sizes, in place of one, moved some onsets by over 200 K, in several functionals alike. Growth counts as the film's where it's near its composition, the precursor doesn't go on depositing with its residues, and no one foreign solid stays favoured, with over one atom a nm² of its foreign elements on the face, through all the doses (in unlimited growth, the precursor's) of the last cycle, or of most of the last ones where they swing. One usually is after some dose, so a real film may be impure. Growth doesn't count as self-limited where a longer dose of the precursor, or of a co-reactant with Al or Zn, was found to raise the deposit steeply, to several layers. All four functionals put every checked deposition from a halide, a carbonyl or RuO4 too far uphill, by about half of its enthalpy's mean size, so a lack of growth, or etching, may be false even where they agree. This model missed our pass mark against published processes (70% of each outcome right, and temperatures within 50 K, better than guessing their median and 75% in order). So did an earlier version, whose cases guided its changes. It ran at its own doses, on flat faces, and is fitted to no case, but wasn't built blind to any. Growth counted, self-limited or not, at any temperature that the paper tried, unless one foreign solid stayed favoured. The figures are rev-vdW-DF2's. Its new cases are too few for a pass. Of 6 processes that grew the metal, it grew it in 3, but all of those are just old cases with one more dose. In 6 that grew an oxide or a nitride, it grew no metal, but nothing else either. For 7 precursors, its temperatures of decomposition were a mean 219 K from the published ones (42% of the absolute temperature; +162 K with its sign), or 120 K (23%; +40 K) if their carbon can become graphite, against 85 K for guessing their median. Many of the published ones are only upper bounds, and one is disputed. On the old cases, which are no test of the changes, it grew the metal in 19 of the 24 that did (RPBE in 4, and rev-vdW-DF2 in 2 if every adsorbate crowds every other), and wrongly in 3 of the 11 that didn't. It was off by 78 K (16%; +58 K) in 18 lowest reported temperatures of growth, against 47 K for guessing, and by 267 K (50%; +255 K) in 8 of decomposition, or 126 K (24%; +37 K) with graphite, against 86 K. Temperatures outside 50 to 650 °C count as those ends, and without graphite 9 of the 15 precursors didn't decompose below 650 °C. Most of the processes that grew the metal burn the ligands of Ru, Rh or Ir, and none confirms the model's growth from a chloride, or of a silicide or an aluminide. The model also missed our pass mark on published processes for Co, Cu, Ni, Pt, W and four nitrides, with no silicide or aluminide among them. They were listed beforehand, but the model was then changed after runs on closely related cycles, and a few weren't calculated. In rev-vdW-DF2 it grew the metal in 13 of 15 that did (7 if every adsorbate crowds every other, and 4 in RPBE), though two of those were only a Cu precursor's own decomposition. The count stayed at 13 until more of nitrogen's steps were added, which made it 14, but that came after these results had been seen, so the gain is no test. It grew the metal in just 2 of 12 more that had been set aside as poorer tests. It grew a conducting nitride in 2 of 10 that did, and only from 450 °C. Of 28 that gave an oxide, another nitride or nothing, it wrongly grew the conductor in 11 (4 with that crowding), and nothing in 14. With O₂ or O₃ as the only co-reactant, all 12 processes of Co, Cu, Ni and W really gave oxides, but it gave the metal in 7. It was off by a mean 122 K (23% of the absolute temperature; +89 K with its sign) in 11 lowest reported temperatures of growth, most of all on the nitrides, against 79 K for guessing their median. In 11 temperatures of decomposition, many only bounds and none on Cu or Ni, it was off by 264 K (51%; +264 K), or 135 K (26%; +84 K) with graphite, against 66 K. Those figures count as 650 °C the 2 that didn't grow below that, and the 7 that didn't decompose (1 with graphite)."], "members": [{"member": "η₂-CuAl(001)", "note": "Any metal from the precursor by itself grows at this compound face's rates, though it would soon cover the face, so such growth may be false. As the precursor lands, a ligand already lets go of much of its hold on the metal, so its binding includes that, and its first barriers aren't those of the whole molecule. Whether a search finds such a form is partly chance, and can make similar precursors' binding differ by over 2 eV. The precursor's carbon has no sink in the model's main runs, so any that stays shuts the face, and limits the growth by assumption. A lack of deposition by the precursor alone, or a window's upper end, is therefore no sign that it's stable. In the other limit, if its carbon can also become graphite with no barrier, which may be too easy, the precursor alone first goes on depositing at 225 °C in rev-vdW-DF2. Only bare C atoms and chains become graphite, so any other fragments can jam the face, and delay that by over 100 K.", "rev-vdW-DF2": 498.0, "r²SCAN+rVV10": 548.0, "optB88-vdW": 498.0, "RPBE": 523.0}, {"member": "θ-CuAl₂(001)", "note": "No temperature can be given in r²SCAN+rVV10, optB88-vdW and RPBE. With shared crowding, none. Any metal from the precursor by itself grows at this compound face's rates, though it would soon cover the face, so such growth may be false. As the precursor lands, a ligand already lets go of much of its hold on the metal, so its binding includes that, and its first barriers aren't those of the whole molecule. Whether a search finds such a form is partly chance, and can make similar precursors' binding differ by over 2 eV. The precursor's carbon has no sink in the model's main runs, so any that stays shuts the face, and limits the growth by assumption. A lack of deposition by the precursor alone, or a window's upper end, is therefore no sign that it's stable. In the other limit, if its carbon can also become graphite with no barrier, which may be too easy, the precursor alone first goes on depositing at 625 °C in rev-vdW-DF2. Only bare C atoms and chains become graphite, so any other fragments can jam the face, and delay that by over 100 K. Near or below the simulated amounts of N*, DFT's layers rebuild the face or react, so their saturation is unsure, and a real face may go on reacting.", "rev-vdW-DF2": 898.0}, {"member": "θ-CuAl₂(101)", "note": "With shared crowding, 523 K. Any metal from the precursor by itself grows at this compound face's rates, though it would soon cover the face, so such growth may be false. As the precursor lands, a ligand already lets go of much of its hold on the metal, so its binding includes that, and its first barriers aren't those of the whole molecule. Whether a search finds such a form is partly chance, and can make similar precursors' binding differ by over 2 eV. The precursor's carbon has no sink in the model's main runs, so any that stays shuts the face, and limits the growth by assumption. A lack of deposition by the precursor alone, or a window's upper end, is therefore no sign that it's stable. In the other limit, if its carbon can also become graphite with no barrier, which may be too easy, the precursor alone first goes on depositing at 400 °C in rev-vdW-DF2. Only bare C atoms and chains become graphite, so any other fragments can jam the face, and delay that by over 100 K. Near or below the simulated amounts of Cu*, Me-amd*, C* and N*, DFT's layers rebuild the face or react, so their saturation is unsure, and a real face may go on reacting.", "rev-vdW-DF2": 673.0, "r²SCAN+rVV10": 723.0, "optB88-vdW": 423.0, "RPBE": 523.0}], "agreement": {"margin": 25.0, "all methods but RPBE": {"on_each_member's_sign": {"agree": 2, "disagree": 0}, "on_each_pair's_order": {"agree": 0, "disagree": 1}}, "all methods": {"on_each_member's_sign": {"agree": 2, "disagree": 0}, "on_each_pair's_order": {"agree": 0, "disagree": 1}}, "r²SCAN+rVV10 against rev-vdW-DF2": {"on_each_member's_sign": {"agree": 2, "disagree": 0}, "on_each_pair's_order": {"agree": 1, "disagree": 0}, "mean_difference": 50.0, "mean_absolute_difference_as_percent_of_the_mean_size": 8.5, "mean_absolute_difference_in_changes_between_members_as_percent_of_their_mean_size": 0.0}, "optB88-vdW against rev-vdW-DF2": {"on_each_member's_sign": {"agree": 2, "disagree": 0}, "on_each_pair's_order": {"agree": 0, "disagree": 1}, "mean_difference": -125.0, "mean_absolute_difference_as_percent_of_the_mean_size": 21.3, "mean_absolute_difference_in_changes_between_members_as_percent_of_their_mean_size": 142.9}, "RPBE against rev-vdW-DF2": {"on_each_member's_sign": {"agree": 2, "disagree": 0}, "on_each_pair's_order": {"agree": 0, "disagree": 0, "too_close_to_tell": 1}, "mean_difference": -62.5, "mean_absolute_difference_as_percent_of_the_mean_size": 14.9, "mean_absolute_difference_in_changes_between_members_as_percent_of_their_mean_size": 100.0}}}, {"quantity": "the width of the film's window of self-limited growth up to 400 °C, in K (25 for each temperature in it)", "methods_and_checks": ["Our own mean-field simulations of thermal ALD on one face of the film, every 25 °C from 50 to 650 °C, with rate constants from plane-wave DFT: rev-vdW-DF2's structures and vibrations, and each functional's single points. Doses are 10 Pa of the precursor for 2 s and 100 Pa of each co-reactant for 10 s. optB88-vdW is close kin to rev-vdW-DF2, and RPBE has no dispersion, which can give a molecule a false barrier to landing. The model has only the film's own surface and buries free carbon only where a quantity says so, so it can miss the decomposition that ends a real window. It assumes that by-products never return, so that an uphill cycle can run, that a dose of Si or B limits itself, and that just one layer of a compound film can react in a cycle, and mixes freely. It also assumes that H and a co-reactant's own species don't crowd the precursor's, though in DFT's layers they do. Many windows rest on that, so a note gives rev-vdW-DF2's value with shared crowding where it differs. Each cycle has its own list of steps, whose choice can change a carbon-bearing precursor's growth hundreds of times, and decide whether there is any. A full layer can jam, since a step's products need their whole size in it, which can give a false lack of growth. Growth can be very sensitive to those sizes: making one residue 7% smaller cut one cycle's a hundredfold, and giving fragments that differ only in H their own sizes, in place of one, moved some onsets by over 200 K, in several functionals alike. Growth counts as the film's where it's near its composition, the precursor doesn't go on depositing with its residues, and no one foreign solid stays favoured, with over one atom a nm² of its foreign elements on the face, through all the doses (in unlimited growth, the precursor's) of the last cycle, or of most of the last ones where they swing. One usually is after some dose, so a real film may be impure. Growth doesn't count as self-limited where a longer dose of the precursor, or of a co-reactant with Al or Zn, was found to raise the deposit steeply, to several layers. All four functionals put every checked deposition from a halide, a carbonyl or RuO4 too far uphill, by about half of its enthalpy's mean size, so a lack of growth, or etching, may be false even where they agree. This model missed our pass mark against published processes (70% of each outcome right, and temperatures within 50 K, better than guessing their median and 75% in order). So did an earlier version, whose cases guided its changes. It ran at its own doses, on flat faces, and is fitted to no case, but wasn't built blind to any. Growth counted, self-limited or not, at any temperature that the paper tried, unless one foreign solid stayed favoured. The figures are rev-vdW-DF2's. Its new cases are too few for a pass. Of 6 processes that grew the metal, it grew it in 3, but all of those are just old cases with one more dose. In 6 that grew an oxide or a nitride, it grew no metal, but nothing else either. For 7 precursors, its temperatures of decomposition were a mean 219 K from the published ones (42% of the absolute temperature; +162 K with its sign), or 120 K (23%; +40 K) if their carbon can become graphite, against 85 K for guessing their median. Many of the published ones are only upper bounds, and one is disputed. On the old cases, which are no test of the changes, it grew the metal in 19 of the 24 that did (RPBE in 4, and rev-vdW-DF2 in 2 if every adsorbate crowds every other), and wrongly in 3 of the 11 that didn't. It was off by 78 K (16%; +58 K) in 18 lowest reported temperatures of growth, against 47 K for guessing, and by 267 K (50%; +255 K) in 8 of decomposition, or 126 K (24%; +37 K) with graphite, against 86 K. Temperatures outside 50 to 650 °C count as those ends, and without graphite 9 of the 15 precursors didn't decompose below 650 °C. Most of the processes that grew the metal burn the ligands of Ru, Rh or Ir, and none confirms the model's growth from a chloride, or of a silicide or an aluminide. The model also missed our pass mark on published processes for Co, Cu, Ni, Pt, W and four nitrides, with no silicide or aluminide among them. They were listed beforehand, but the model was then changed after runs on closely related cycles, and a few weren't calculated. In rev-vdW-DF2 it grew the metal in 13 of 15 that did (7 if every adsorbate crowds every other, and 4 in RPBE), though two of those were only a Cu precursor's own decomposition. The count stayed at 13 until more of nitrogen's steps were added, which made it 14, but that came after these results had been seen, so the gain is no test. It grew the metal in just 2 of 12 more that had been set aside as poorer tests. It grew a conducting nitride in 2 of 10 that did, and only from 450 °C. Of 28 that gave an oxide, another nitride or nothing, it wrongly grew the conductor in 11 (4 with that crowding), and nothing in 14. With O₂ or O₃ as the only co-reactant, all 12 processes of Co, Cu, Ni and W really gave oxides, but it gave the metal in 7. It was off by a mean 122 K (23% of the absolute temperature; +89 K with its sign) in 11 lowest reported temperatures of growth, most of all on the nitrides, against 79 K for guessing their median. In 11 temperatures of decomposition, many only bounds and none on Cu or Ni, it was off by 264 K (51%; +264 K), or 135 K (26%; +84 K) with graphite, against 66 K. Those figures count as 650 °C the 2 that didn't grow below that, and the 7 that didn't decompose (1 with graphite)."], "members": [{"member": "η₂-CuAl(001)", "note": "Any metal from the precursor by itself grows at this compound face's rates, though it would soon cover the face, so such growth may be false. As the precursor lands, a ligand already lets go of much of its hold on the metal, so its binding includes that, and its first barriers aren't those of the whole molecule. Whether a search finds such a form is partly chance, and can make similar precursors' binding differ by over 2 eV. The precursor's carbon has no sink in the model's main runs, so any that stays shuts the face, and limits the growth by assumption. A lack of deposition by the precursor alone, or a window's upper end, is therefore no sign that it's stable. In the other limit, if its carbon can also become graphite with no barrier, which may be too easy, the precursor alone first goes on depositing at 225 °C in rev-vdW-DF2. Only bare C atoms and chains become graphite, so any other fragments can jam the face, and delay that by over 100 K. In rev-vdW-DF2 at 100 and 300 to 400 °C a dose converts or removes nearly all of the main solid in the one layer within reach, so with a deeper reach it might go on.", "rev-vdW-DF2": 25.0, "r²SCAN+rVV10": 0.0, "optB88-vdW": 25.0, "RPBE": 0.0}, {"member": "θ-CuAl₂(001)", "note": "Any metal from the precursor by itself grows at this compound face's rates, though it would soon cover the face, so such growth may be false. As the precursor lands, a ligand already lets go of much of its hold on the metal, so its binding includes that, and its first barriers aren't those of the whole molecule. Whether a search finds such a form is partly chance, and can make similar precursors' binding differ by over 2 eV. The precursor's carbon has no sink in the model's main runs, so any that stays shuts the face, and limits the growth by assumption. A lack of deposition by the precursor alone, or a window's upper end, is therefore no sign that it's stable. In the other limit, if its carbon can also become graphite with no barrier, which may be too easy, the precursor alone first goes on depositing at 625 °C in rev-vdW-DF2. Only bare C atoms and chains become graphite, so any other fragments can jam the face, and delay that by over 100 K. At 100 °C in rev-vdW-DF2; 200 °C in optB88-vdW the cycles don't settle, but swing, and their mean is given. Such swings need the model's uniform layer, and may not be real. Near or below the simulated amounts of N*, DFT's layers rebuild the face or react, so their saturation is unsure, and a real face may go on reacting.", "rev-vdW-DF2": 0.0, "r²SCAN+rVV10": 0.0, "optB88-vdW": 0.0, "RPBE": 0.0}, {"member": "θ-CuAl₂(101)", "note": "Any metal from the precursor by itself grows at this compound face's rates, though it would soon cover the face, so such growth may be false. As the precursor lands, a ligand already lets go of much of its hold on the metal, so its binding includes that, and its first barriers aren't those of the whole molecule. Whether a search finds such a form is partly chance, and can make similar precursors' binding differ by over 2 eV. The precursor's carbon has no sink in the model's main runs, so any that stays shuts the face, and limits the growth by assumption. A lack of deposition by the precursor alone, or a window's upper end, is therefore no sign that it's stable. In the other limit, if its carbon can also become graphite with no barrier, which may be too easy, the precursor alone first goes on depositing at 400 °C in rev-vdW-DF2. Only bare C atoms and chains become graphite, so any other fragments can jam the face, and delay that by over 100 K. In rev-vdW-DF2 at 50 to 125 and 250 to 400 °C a dose converts or removes nearly all of the main solid in the one layer within reach, so with a deeper reach it might go on. Near or below the simulated amounts of Cu*, Me-amd*, C* and N*, DFT's layers rebuild the face or react, so their saturation is unsure, and a real face may go on reacting.", "rev-vdW-DF2": 0.0, "r²SCAN+rVV10": 0.0, "optB88-vdW": 0.0, "RPBE": 0.0}], "agreement": {"margin": 25.0, "all methods but RPBE": {"on_each_member's_sign": {"agree": 0, "disagree": 0, "too_close_to_tell": 3}, "on_each_pair's_order": {"agree": 0, "disagree": 0, "too_close_to_tell": 3}}, "all methods": {"on_each_member's_sign": {"agree": 0, "disagree": 0, "too_close_to_tell": 3}, "on_each_pair's_order": {"agree": 0, "disagree": 0, "too_close_to_tell": 3}}, "r²SCAN+rVV10 against rev-vdW-DF2": {"on_each_member's_sign": {"agree": 0, "disagree": 0, "too_close_to_tell": 3}, "on_each_pair's_order": {"agree": 0, "disagree": 0, "too_close_to_tell": 3}, "mean_difference": -8.33, "mean_absolute_difference_as_percent_of_the_mean_size": null, "mean_absolute_difference_in_changes_between_members_as_percent_of_their_mean_size": null}, "optB88-vdW against rev-vdW-DF2": {"on_each_member's_sign": {"agree": 0, "disagree": 0, "too_close_to_tell": 3}, "on_each_pair's_order": {"agree": 0, "disagree": 0, "too_close_to_tell": 3}, "mean_difference": 0.0, "mean_absolute_difference_as_percent_of_the_mean_size": null, "mean_absolute_difference_in_changes_between_members_as_percent_of_their_mean_size": null}, "RPBE against rev-vdW-DF2": {"on_each_member's_sign": {"agree": 0, "disagree": 0, "too_close_to_tell": 3}, "on_each_pair's_order": {"agree": 0, "disagree": 0, "too_close_to_tell": 3}, "mean_difference": -8.33, "mean_absolute_difference_as_percent_of_the_mean_size": null, "mean_absolute_difference_in_changes_between_members_as_percent_of_their_mean_size": null}}}]}